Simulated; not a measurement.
{"material": "P4₂/mnm MnF₂(100) on I4/mmm K₂MgH₄(001)", "family": "junctions of semiconductors and insulators", "design": {"substrate": "K2MgH4", "film": "MnF2", "fit": 1}, "method": "One abrupt interface between two stoichiometric slabs in vacuum, at 0 K, with the film strained to the substrate. Indices are on the axes of each space group's standard setting. Each crystal was relaxed beforehand in r²SCAN+rVV10 in VASP. The learned potential PET-MAD ranked its faces and endings, and with D3 chose the arrangement, and but for magnetic metals and some other magnets set the film's thinning and inner displacements and each slab's far face, which DFT holds as they are. r²SCAN+rVV10 in our DFT code (PAW, 480 eV, dipole correction) relaxed up to 6 Å on each side of the interface, and the same atoms of each slab alone, for up to three pairs of endings. The values are those of the pair with the highest work of separation less the cost of its two cuts, which is the potential's less what the bare slabs gain in DFT. Band edges are those of the unstrained bulk crystals in HSE06, plus any spin–orbit shift from r²SCAN in VASP, lined up by the atoms' potentials in each slab's middle, and followed to the interface along any field there.", "check_against_measurements": {"summary": "The valence offsets were compared with published measurements on 103 pairs, whatever face was measured, and the conduction offsets on 40, many of them derived from measured gaps. They were 0.91 and 0.93 eV off (root mean square). Half of the valence offsets were within 0.38 eV, but 19 missed by over 1 eV, and the worst by 3.9 eV. Sorted afterwards, those with a face that is said to be made neutral by a partly filled plane, or with a warning of a field, did no better than predicting no change, and those with a gap of over 6 eV were about 1.2 eV off. The work and the dipole are unchecked. About a fifth of the library was added after this comparison: most of its magnets, ordered alloys and semimetals, every crystal of over 24 atoms, and those with Pr, Nd or a noble gas.", "properties": {"valence offset": {"bar": "missed, with a mean error in a change of 0.92 eV, against a bar of 0.35 and 1.76 for predicting no change", "least_change_taken_as_resolved": "0.95 eV"}, "conduction offset": {"bar": "missed, with a mean error in a change of 0.70 eV, against a bar of 0.35 and 1.42 for predicting no change", "least_change_taken_as_resolved": "0.95 eV"}}}, "known_limit": "Our DFT code often warns that a k-mesh, which is shifted off Γ, lacks the crystal's symmetry. For 107 bulk crystals with that warning, the HSE06 gaps were within 0.1 eV of VASP's. Its effect on the slabs is untested.", "warnings": ["HSE06 can miss a magnet's gap by over 1 eV. It makes those of iron(III)'s and chromium(III)'s oxides too wide, and those of manganese(II)'s compounds too narrow.", "Nothing tests how far the two crystals would react in time, or whether this interface could be grown. Other faces, endings or oxygen contents can give very different values."], "caution": "Some of these results are doubtful; see the notes after them.", "substrate": {"formula": "K2MgH4", "space_group": "I4/mmm", "lattice_lengths_A": [3.986, 3.986, 13.451], "face": "(001)", "cells_in_the_ending": 1, "outer_planes_before_relaxing": "KH, MgH₂ at 2.0 Å", "on_the_relaxed_bare_face": "each element's outermost atom lies at a depth of 0.0 Å for H, 0.0 Å for K and 2.0 Å for Mg", "hse06_gap_eV": 4.6, "r2scan_rvv10_gap_without_spin_orbit_coupling_eV": 4.06, "spin_orbit_coupling_included": false, "bare_ionisation_energy_eV": 4.19, "bare_electron_affinity_eV": -0.42}, "film": {"formula": "MnF2", "space_group": "P4_2/mnm", "lattice_lengths_A": [4.835, 4.835, 3.29], "face": "(100)", "cells_in_the_ending": 1, "outer_planes_before_relaxing": "F, Mn at 0.9 Å, F at 1.9 Å, F at 2.4 Å", "on_the_relaxed_bare_face": "each element's outermost atom lies at a depth of 0.0 Å for F and 0.9 Å for Mn", "space_group_note": "The group is that without the spins. The cell was relaxed in a magnetic order of lower symmetry.", "note": "The lattice lengths are the unstrained crystal's, and the bare levels the strained film's.", "hse06_gap_eV": 4.82, "r2scan_rvv10_gap_without_spin_orbit_coupling_eV": 2.88, "spin_orbit_coupling_included": false, "bare_ionisation_energy_eV": 7.57, "bare_electron_affinity_eV": 2.76}, "fit": "5 cells of MnF₂(100) on 5 of K₂MgH₄(001), with [011] along [1-10], in 79.4 Å² and 225 atoms; the film is strained by +4.0% and −4.0% in the plane and +0.0% along its normal", "values": {"valence_offset_eV": -1.65, "conduction_offset_eV": -1.43, "work_of_separation_J_per_m2": 0.41, "shortest_distance_across_A": 1.79, "interface_dipole_eV": 1.74, "alignment": "staggered (type II), with the lower conduction edge in MnF₂ and the higher valence edge in K₂MgH₄"}, "standard_errors": {}, "definitions": {"valence_offset_eV": "The film's valence edge less the substrate's.", "conduction_offset_eV": "The film's conduction edge less the substrate's.", "work_of_separation_J_per_m2": "The energy to part the interface into two relaxed slabs, with the film still strained.", "shortest_distance_across_A": "The shortest distance between an atom of the substrate and one of the film.", "interface_dipole_eV": "How far joining raises the film's levels against the substrate's, from where a common vacuum level puts them."}, "search": ["the learned potential PET-MAD, with D3's dispersion, relaxed 32 placings, and has a work of separation of 0.58 J/m² for this one", "K₂MgH₄ ends, before relaxing and in one cell of its face, in KH, MgH₂ at 2.0 Å", "MnF₂ ends, before relaxing and in one cell of its face, in F, Mn at 0.9 Å, F at 1.9 Å, F at 2.4 Å", "the potential has no spin, and was given Zn in place of Mn", "in the search, magnetic MnF₂ kept its bulk's structure throughout"], "other_endings": [], "bonding": "shortest distance across 1.79 Å (Mn–H, the film's atom first); contacts within 1.17 times their covalent radii and 0.7 Å of both atoms' shortest: Mn–H 1.3 per nm² at 1.79 Å, F–K 6.3 per nm² at 2.59–2.90 Å, Mn–K 1.3 per nm² at 3.73 Å", "magnetism": ["bulk MnF₂ is antiferromagnetic, with 4.6 µB on Mn, which came lowest from 7 collinear starts in VASP's r²SCAN before it was relaxed, by 15 meV for each magnetic atom; longer and non-collinear orders weren't tried, and the real crystal's may differ", "in our DFT code's spheres, which differ from VASP's, its magnetic atoms nearest the interface have 3.8 to 4.1 µB on Mn, against 4.1 µB on Mn at the bare face; inside the slab they have 4.2 µB on Mn", "MnF₂'s cells are counted as magnetic ones, and its slab's moments needn't cancel", "with spins started as in the bulk, the joined cell has 0.0 µB, and its parts 0.0"], "moments_of_the_structures_atoms_bohr_magnetons": [-0.0, 0.0, -0.0, -0.0, -0.0, 0.0, -0.0, 0.0, 0.0, -0.0, 0.0, 0.0, 0.0, 0.0, 0.0, 0.0, 0.0, 0.0, 0.0, 0.0, 0.0, -0.0, 0.0, 0.0, -0.0, -0.0, 0.0, -0.0, 0.0, 0.0, 0.0, 0.0, 0.0, 0.0, 0.0, 0.0, 0.0, 0.0, 0.0, 0.0, 0.0, 0.0, 0.0, 0.0, -0.0, -0.0, -0.0, 0.0, -0.0, 0.0, 0.0, 0.0, 0.0, 0.0, 0.0, 0.0, 0.0, 0.0, 0.0, 0.0, 0.0, 0.0, 0.0, 0.0, 0.0, 0.0, -0.0, -0.0, 0.0, -0.0, 0.0, 0.0, -0.0, 0.0, 0.0, 0.0, 0.0, 0.0, 0.0, 0.0, 0.0, 0.0, 0.0, -0.02, 0.0, 0.0, -0.0, -0.0, -0.0, 0.0, -0.0, 0.0, 0.0, 0.0, 0.0, 0.0, 0.0, 0.0, 0.0, 0.0, 0.0, 0.0, 0.0, 0.0, 0.0, -0.07, -4.16, -0.02, 0.02, 4.18, 0.03, -0.03, -4.18, -0.03, 0.03, 4.18, 0.03, -0.03, -4.18, -0.03, 0.03, 4.18, 0.03, -0.03, -4.19, -0.01, 0.02, 4.1, 0.08, -0.07, -4.16, -0.02, 0.02, 4.18, 0.03, -0.03, -4.18, -0.03, 0.03, 4.18, 0.03, -0.03, -4.18, -0.03, 0.03, 4.18, 0.03, -0.03, -4.16, -0.01, 0.02, 4.1, 0.08, -0.07, -4.16, -0.02, 0.02, 4.18, 0.03, -0.03, -4.18, -0.03, 0.03, 4.18, 0.03, -0.03, -4.18, -0.03, 0.03, 4.18, 0.03, -0.03, -4.17, -0.02, 0.03, 4.09, 0.08, -0.07, -4.16, -0.02, 0.02, 4.18, 0.03, -0.03, -4.18, -0.03, 0.03, 4.18, 0.03, -0.03, -4.18, -0.03, 0.03, 4.18, 0.03, -0.03, -4.23, -0.04, 0.03, 4.08, 0.08, -0.07, -4.16, -0.02, 0.02, 4.18, 0.03, -0.03, -4.18, -0.03, 0.03, 4.18, 0.03, -0.03, -4.18, -0.03, 0.03, 4.18, 0.03, -0.03, -4.2, -0.02, 0.01, 3.78, 0.07], "structure": {"cell_A": [[3.986, 3.986, 0.0], [-11.959, 7.972, 0.0], [0.0, 0.0, 51.84]], "symbols": "H K Mg H H K H H K Mg H H K H H K Mg H H K H H K Mg H H K H H K Mg H H K H H K Mg H H K H H K Mg H H K H H K Mg H H K H H K Mg H H K H H K Mg H H K H H K Mg H H K H H K Mg H H K H H K Mg H H K H H K Mg H H K H H K Mg H H K H F Mn F F Mn F F Mn F F Mn F F Mn F F Mn F F Mn F F Mn F F Mn F F Mn F F Mn F F Mn F F Mn F F Mn F F Mn F F Mn F F Mn F F Mn F F Mn F F Mn F F Mn F F Mn F F Mn F F Mn F F Mn F F Mn F F Mn F F Mn F F Mn F F Mn F F Mn F F Mn F F Mn F F Mn F F Mn F F Mn F F Mn F F Mn F F Mn F F Mn F", "substrate_atoms": 105, "positions_from_the_learned_potential_A": [[-7.98, 7.97, 6.66], [-5.98, 9.96, 6.7], [-7.97, 7.97, 8.64], [-5.98, 7.98, 8.65], [-7.97, 9.97, 8.65], [-5.99, 9.96, 10.57], [-7.98, 7.97, 10.64], [-5.98, 9.97, 13.34], [-7.97, 7.97, 13.39], [-5.98, 9.97, 15.34], [-7.97, 9.97, 15.34], [-5.98, 7.97, 15.34], [-7.97, 7.97, 17.29], [-5.98, 9.97, 17.34], [-7.96, 7.97, 20.06], [-5.97, 9.97, 20.22], [-7.97, 8.0, 22.17], [-6.0, 7.95, 22.07], [-7.95, 10.01, 22.06], [-5.95, 9.99, 24.18], [-8.02, 8.09, 24.11], [-3.99, 3.98, 6.66], [-2.0, 5.97, 6.7], [-3.99, 3.99, 8.64], [-2.0, 3.99, 8.65], [-3.98, 5.98, 8.65], [-2.0, 5.98, 10.57], [-3.99, 3.98, 10.64], [-1.99, 5.98, 13.34], [-3.99, 3.99, 13.39], [-1.99, 5.98, 15.34], [-3.99, 5.98, 15.34], [-1.99, 3.99, 15.34], [-3.99, 3.99, 17.29], [-1.99, 5.98, 17.34], [-4.04, 3.99, 19.95], [-2.04, 5.97, 20.11], [-4.02, 3.93, 21.98], [-2.0, 3.97, 21.89], [-4.02, 5.92, 21.97], [-1.99, 5.82, 23.95], [-3.99, 3.8, 23.89], [-3.99, 7.97, 6.66], [-5.98, 5.97, 6.7], [-3.99, 7.97, 8.64], [-5.98, 3.99, 8.65], [-7.97, 5.98, 8.65], [-5.99, 5.98, 10.57], [-3.99, 7.97, 10.64], [-5.98, 5.98, 13.34], [-3.99, 7.97, 13.39], [-5.98, 5.98, 15.34], [-7.97, 5.98, 15.34], [-5.98, 3.99, 15.34], [-3.99, 7.97, 17.29], [-5.98, 5.98, 17.34], [-4.04, 7.97, 20.03], [-6.04, 5.98, 20.19], [-4.02, 7.92, 22.12], [-2.04, 7.92, 21.97], [-7.98, 5.96, 22.1], [-6.0, 5.79, 24.1], [-3.98, 7.8, 24.06], [3.98, 3.98, 6.66], [-9.97, 9.96, 6.7], [3.98, 3.99, 8.64], [-9.97, 7.98, 8.65], [0.0, 1.99, 8.65], [1.99, 1.99, 10.57], [3.98, 3.98, 10.64], [1.99, 1.99, 13.34], [0.0, 0.0, 13.39], [1.99, 1.99, 15.34], [0.0, 1.99, 15.34], [-9.97, 7.97, 15.34], [0.0, 0.0, 17.29], [1.99, 1.99, 17.34], [-11.91, 7.97, 19.99], [-9.9, 9.96, 20.16], [0.04, 0.06, 22.06], [-9.94, 8.0, 22.02], [0.03, 2.03, 21.89], [2.01, 2.21, 24.13], [-0.01, 0.24, 23.98], [-0.01, 3.98, 6.66], [-2.0, 1.99, 6.7], [-0.0, 3.99, 8.64], [1.99, 3.99, 8.65], [0.0, 5.98, 8.65], [-2.0, 1.99, 10.57], [-0.0, 3.98, 10.64], [-1.99, 1.99, 13.34], [0.0, 3.99, 13.39], [-1.99, 1.99, 15.34], [0.0, 5.98, 15.34], [1.99, 3.99, 15.34], [0.0, 3.99, 17.29], [-1.99, 1.99, 17.34], [0.02, 3.98, 19.92], [-1.97, 1.99, 20.09], [0.03, 4.0, 21.94], [2.03, 4.02, 21.92], [-0.01, 5.96, 21.84], [-1.98, 2.05, 23.94], [0.02, 4.04, 23.83], [-3.45, 2.57, 45.18], [-4.88, 3.91, 44.23], [-3.13, 4.45, 43.28], [-1.14, 6.44, 42.76], [-2.89, 5.9, 41.81], [-4.64, 5.36, 40.87], [-3.45, 2.57, 40.34], [-4.88, 3.91, 39.4], [-3.13, 4.45, 38.45], [-1.14, 6.44, 37.93], [-2.89, 5.9, 36.98], [-4.64, 5.36, 36.03], [-3.45, 2.57, 35.51], [-4.88, 3.91, 34.56], [-3.13, 4.45, 33.62], [-1.14, 6.44, 33.09], [-2.89, 5.9, 32.15], [-4.64, 5.36, 31.2], [-3.45, 2.57, 30.68], [-4.88, 3.91, 29.73], [-3.13, 4.45, 28.78], [-1.14, 6.44, 28.26], [0.3, 5.1, 27.31], [-4.64, 5.36, 26.36], [-2.65, 7.36, 45.18], [-4.09, 8.69, 44.23], [-6.32, 5.25, 43.28], [-4.33, 7.24, 42.76], [-6.08, 6.7, 41.81], [-7.83, 6.16, 40.87], [-2.65, 7.36, 40.34], [-4.09, 8.69, 39.4], [-6.32, 5.25, 38.45], [-4.33, 7.24, 37.93], [-6.08, 6.7, 36.98], [-7.83, 6.16, 36.03], [-2.65, 7.36, 35.51], [-4.09, 8.69, 34.56], [-6.32, 5.25, 33.62], [-4.33, 7.24, 33.09], [-6.08, 6.7, 32.15], [-7.83, 6.16, 31.2], [-2.65, 7.36, 30.68], [-4.09, 8.69, 29.73], [-6.32, 5.25, 28.78], [-4.33, 7.24, 28.26], [-2.89, 5.9, 27.31], [-7.83, 6.16, 26.36], [-5.84, 8.15, 45.18], [-7.28, 9.49, 44.23], [-5.52, 10.03, 43.28], [-7.52, 8.04, 42.76], [-9.27, 7.5, 41.81], [-7.03, 10.94, 40.87], [-5.84, 8.15, 40.34], [-7.28, 9.49, 39.4], [-5.52, 10.03, 38.45], [-7.52, 8.04, 37.93], [-9.27, 7.5, 36.98], [-7.03, 10.94, 36.03], [-5.84, 8.15, 35.51], [-7.28, 9.49, 34.56], [-5.52, 10.03, 33.62], [-7.52, 8.04, 33.09], [-9.27, 7.5, 32.15], [-7.03, 10.94, 31.2], [-5.84, 8.15, 30.68], [-7.28, 9.49, 29.73], [-5.52, 10.03, 28.78], [-7.52, 8.04, 28.26], [-6.08, 6.7, 27.31], [-7.03, 10.94, 26.36], [-9.03, 8.95, 45.18], [1.49, 2.31, 44.23], [-8.71, 10.83, 43.28], [-10.71, 8.83, 42.76], [3.49, 4.31, 41.81], [1.74, 3.77, 40.87], [-9.03, 8.95, 40.34], [1.49, 2.31, 39.4], [-8.71, 10.83, 38.45], [-10.71, 8.83, 37.93], [3.49, 4.31, 36.98], [1.74, 3.77, 36.03], [-9.03, 8.95, 35.51], [1.49, 2.31, 34.56], [-8.71, 10.83, 33.62], [-10.71, 8.83, 33.09], [3.49, 4.31, 32.15], [1.74, 3.77, 31.2], [-9.03, 8.95, 30.68], [1.49, 2.31, 29.73], [-8.71, 10.83, 28.78], [-10.71, 8.83, 28.26], [-9.27, 7.5, 27.31], [1.74, 3.77, 26.36], [-0.26, 1.78, 45.18], [-1.69, 3.11, 44.23], [0.06, 3.65, 43.28], [-1.94, 1.66, 42.76], [0.3, 5.1, 41.81], [-1.45, 4.57, 40.87], [-0.26, 1.78, 40.34], [-1.69, 3.11, 39.4], [0.06, 3.65, 38.45], [-1.94, 1.66, 37.93], [0.3, 5.1, 36.98], [-1.45, 4.57, 36.03], [-0.26, 1.78, 35.51], [-1.69, 3.11, 34.56], [0.06, 3.65, 33.62], [-1.94, 1.66, 33.09], [0.3, 5.1, 32.15], [-1.45, 4.57, 31.2], [-0.26, 1.78, 30.68], [-1.69, 3.11, 29.73], [0.06, 3.65, 28.78], [-1.94, 1.66, 28.26], [3.49, 4.31, 27.31], [-1.45, 4.57, 26.36]], "relaxed_positions_A": [[-7.98, 7.97, 6.66], [-5.98, 9.96, 6.7], [-7.97, 7.97, 8.64], [-5.98, 7.98, 8.65], [-7.97, 9.97, 8.65], [-5.99, 9.96, 10.57], [-7.98, 7.97, 10.64], [-5.98, 9.97, 13.34], [-7.97, 7.97, 13.39], [-5.98, 9.97, 15.34], [-7.97, 9.97, 15.34], [-5.98, 7.97, 15.34], [-7.97, 7.97, 17.29], [-5.98, 9.97, 17.34], [-8.06, 8.06, 20.19], [-5.99, 9.97, 20.19], [-8.02, 8.01, 22.23], [-6.05, 8.0, 22.12], [-8.0, 10.09, 22.26], [-5.87, 9.83, 24.21], [-8.09, 8.06, 24.2], [-3.99, 3.98, 6.66], [-2.0, 5.97, 6.7], [-3.99, 3.99, 8.64], [-2.0, 3.99, 8.65], [-3.98, 5.98, 8.65], [-2.0, 5.98, 10.57], [-3.99, 3.98, 10.64], [-1.99, 5.98, 13.34], [-3.99, 3.99, 13.39], [-1.99, 5.98, 15.34], [-3.99, 5.98, 15.34], [-1.99, 3.99, 15.34], [-3.99, 3.99, 17.29], [-1.99, 5.98, 17.34], [-4.02, 4.0, 19.99], [-2.04, 6.0, 20.08], [-4.03, 3.99, 21.99], [-1.99, 4.0, 21.97], [-4.04, 5.97, 21.97], [-2.03, 5.95, 23.93], [-4.03, 3.92, 23.9], [-3.99, 7.97, 6.66], [-5.98, 5.97, 6.7], [-3.99, 7.97, 8.64], [-5.98, 3.99, 8.65], [-7.97, 5.98, 8.65], [-5.99, 5.98, 10.57], [-3.99, 7.97, 10.64], [-5.98, 5.98, 13.34], [-3.99, 7.97, 13.39], [-5.98, 5.98, 15.34], [-7.97, 5.98, 15.34], [-5.98, 3.99, 15.34], [-3.99, 7.97, 17.29], [-5.98, 5.98, 17.34], [-4.09, 8.02, 20.06], [-6.06, 6.02, 20.15], [-4.04, 7.95, 22.08], [-2.05, 7.97, 21.97], [-8.04, 6.0, 22.13], [-6.0, 5.84, 24.08], [-4.0, 7.86, 24.01], [3.98, 3.98, 6.66], [-9.97, 9.96, 6.7], [3.98, 3.99, 8.64], [-9.97, 7.98, 8.65], [0.0, 1.99, 8.65], [1.99, 1.99, 10.57], [3.98, 3.98, 10.64], [1.99, 1.99, 13.34], [0.0, 0.0, 13.39], [1.99, 1.99, 15.34], [0.0, 1.99, 15.34], [-9.97, 7.97, 15.34], [0.0, 0.0, 17.29], [1.99, 1.99, 17.34], [-11.93, 7.99, 20.04], [-9.95, 10.0, 20.16], [0.0, 0.07, 21.94], [-10.05, 8.04, 22.24], [0.02, 2.0, 22.16], [1.93, 2.19, 24.26], [-0.1, 0.64, 25.2], [-0.01, 3.98, 6.66], [-2.0, 1.99, 6.7], [-0.0, 3.99, 8.64], [1.99, 3.99, 8.65], [0.0, 5.98, 8.65], [-2.0, 1.99, 10.57], [-0.0, 3.98, 10.64], [-1.99, 1.99, 13.34], [0.0, 3.99, 13.39], [-1.99, 1.99, 15.34], [0.0, 5.98, 15.34], [1.99, 3.99, 15.34], [0.0, 3.99, 17.29], [-1.99, 1.99, 17.34], [0.08, 3.94, 20.07], [-2.0, 2.05, 20.1], [0.01, 4.05, 22.06], [2.07, 4.06, 22.16], [-0.0, 6.0, 21.92], [-2.03, 2.21, 24.13], [0.03, 4.14, 23.97], [-3.39, 2.46, 45.1], [-4.83, 3.79, 44.15], [-3.08, 4.33, 43.2], [-1.08, 6.33, 42.68], [-2.83, 5.79, 41.74], [-4.58, 5.25, 40.79], [-3.39, 2.46, 40.27], [-4.83, 3.79, 39.32], [-3.08, 4.33, 38.37], [-1.08, 6.33, 37.85], [-2.83, 5.79, 36.9], [-4.58, 5.25, 35.95], [-3.39, 2.46, 35.43], [-4.83, 3.79, 34.48], [-3.08, 4.33, 33.54], [-1.08, 6.33, 33.01], [-2.83, 5.79, 32.07], [-4.65, 5.21, 31.19], [-3.47, 2.41, 30.56], [-4.84, 3.78, 29.69], [-3.04, 4.44, 28.84], [-1.06, 6.47, 28.07], [0.28, 4.87, 27.17], [-4.65, 5.55, 26.36], [-2.59, 7.24, 45.1], [-4.03, 8.58, 44.15], [-6.26, 5.13, 43.2], [-4.27, 7.12, 42.68], [-6.02, 6.58, 41.74], [-7.77, 6.04, 40.79], [-2.59, 7.24, 40.27], [-4.03, 8.58, 39.32], [-6.26, 5.13, 38.37], [-4.27, 7.12, 37.85], [-6.02, 6.58, 36.9], [-7.77, 6.04, 35.95], [-2.59, 7.24, 35.43], [-4.03, 8.58, 34.48], [-6.26, 5.13, 33.54], [-4.27, 7.12, 33.01], [-6.02, 6.58, 32.07], [-7.84, 5.98, 31.25], [-2.67, 7.19, 30.56], [-4.06, 8.59, 29.75], [-6.2, 5.23, 28.89], [-4.2, 7.31, 28.14], [-2.9, 5.81, 27.35], [-7.71, 6.15, 26.39], [-5.78, 8.04, 45.1], [-7.22, 9.37, 44.15], [-5.47, 9.91, 43.2], [-7.46, 7.92, 42.68], [-9.21, 7.38, 41.74], [-6.98, 10.83, 40.79], [-5.78, 8.04, 40.27], [-7.22, 9.37, 39.32], [-5.47, 9.91, 38.37], [-7.46, 7.92, 37.85], [-9.21, 7.38, 36.9], [-6.98, 10.83, 35.95], [-5.78, 8.04, 35.43], [-7.22, 9.37, 34.48], [-5.47, 9.91, 33.54], [-7.46, 7.92, 33.01], [-9.21, 7.38, 32.07], [-7.03, 10.81, 31.17], [-5.91, 8.0, 30.53], [-7.24, 9.49, 29.61], [-5.33, 10.06, 28.9], [-7.36, 8.1, 28.08], [-6.03, 6.62, 27.4], [-6.82, 10.54, 26.51], [-8.97, 8.83, 45.1], [1.55, 2.2, 44.15], [-8.66, 10.71, 43.2], [-10.65, 8.72, 42.68], [3.54, 4.19, 41.74], [1.79, 3.65, 40.79], [-8.97, 8.83, 40.27], [1.55, 2.2, 39.32], [-8.66, 10.71, 38.37], [-10.65, 8.72, 37.85], [3.54, 4.19, 36.9], [1.79, 3.65, 35.95], [-8.97, 8.83, 35.43], [1.55, 2.2, 34.48], [-8.66, 10.71, 33.54], [-10.65, 8.72, 33.01], [3.54, 4.19, 32.07], [1.75, 3.62, 31.12], [-9.04, 8.82, 30.5], [1.55, 2.23, 29.53], [-8.59, 10.86, 28.68], [-10.54, 8.81, 27.95], [-9.14, 7.35, 27.28], [1.66, 3.56, 26.48], [-0.2, 1.66, 45.1], [-1.64, 3.0, 44.15], [0.11, 3.54, 43.2], [-1.88, 1.54, 42.68], [0.36, 4.99, 41.74], [-1.39, 4.45, 40.79], [-0.2, 1.66, 40.27], [-1.64, 3.0, 39.32], [0.11, 3.54, 38.37], [-1.88, 1.54, 37.85], [0.36, 4.99, 36.9], [-1.39, 4.45, 35.95], [-0.2, 1.66, 35.43], [-1.64, 3.0, 34.48], [0.11, 3.54, 33.54], [-1.88, 1.54, 33.01], [0.36, 4.99, 32.07], [-1.45, 4.39, 31.16], [-0.24, 1.59, 30.49], [-1.67, 2.93, 29.62], [0.1, 3.62, 28.79], [-2.02, 1.81, 27.9], [3.65, 4.05, 26.88], [-1.54, 4.75, 26.26]], "largest_force_eV_per_A": 0.066}, "notes_on_the_results": {"warnings": ["The joined cell has rearranged, moving an atom of H in K₂MgH₄ by 1.3 Å, and another search could end elsewhere.", "The crystals have begun to react or mix, and the values include that. These atoms have lost at least half of their shortest bonds to their own crystal, and are bonded to the other: 1 H of K₂MgH₄ (from Mg to Mn)."]}, "run_times": ["structure search with the learned potential PET-MAD and D3 (225 atoms): 220 s on 16 vCPUs (AMD EPYC).", "r²SCAN+rVV10 potentials and edges of a bulk crystal in our DFT code, 2 runs (6 to 7 atoms): 5 to 6 s each on 16 vCPUs (AMD EPYC).", "HSE06 band edges of a bulk crystal in our DFT code, 2 runs (6 to 7 atoms): 7 to 20 s each on 16 vCPUs (AMD EPYC, Intel Xeon).", "r²SCAN+rVV10 relaxation of a slab in our DFT code, 2 runs (225 atoms): 445 to 3,040 s each on 60 vCPUs (AMD EPYC).", "r²SCAN+rVV10 single point of a slab in our DFT code (225 atoms): 244 s on 60 vCPUs (AMD EPYC).", "r²SCAN+rVV10 relaxation of a slab in our DFT code, 2 runs (105 to 120 atoms): 54 to 418 s each on 16 vCPUs (AMD EPYC).", "r²SCAN+rVV10 single point of a slab in our DFT code, 2 runs (105 to 120 atoms): 27 to 126 s each on 16 vCPUs (AMD EPYC)."]}